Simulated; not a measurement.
{"formula": "Ta15Nb", "space_group": "Cmmm", "property": "Bader charges", "method": {"name": "r²SCAN, with Bader's analysis of the density", "program": "our DFT code", "known_error": "In our tests on over 100 crystals, our DFT code's and VASP's mean charges of an element differed by 0.01 e in the median, and by about 0.3 e at most, in perchlorates, where our DFT code's match a calculation with all the electrons."}, "notes": ["Sites are numbered by element in the order of the structure's list, and are given only where an element's atoms differ by 0.05 e or more.", "A Bader charge is not an oxidation state: in a salt it's usually smaller, and in an alloy it also counts how the atoms share the space.", "Our own script averages the atoms' charges, and gives any maximum of the density on a bond between two like atoms of a non-metal or metalloid to those atoms.", "Electrons between the atoms, as in an electride, count as an atom's unless the density has a maximum there.", "The values leave out spin–orbit coupling."], "values": {"mean_charges_e": {"Ta": -0.01, "Nb": 0.16}, "charges_of_unlike_sites_e": {"Ta1": 0.01, "Ta2": 0.03, "Ta3": -0.04, "Ta4": -0.01, "Ta5": -0.02, "Ta6": -0.02, "Ta7": -0.01}, "mean_basin_volumes_Å3": {"Ta": 18.1, "Nb": 16.9}}, "structure": {"cell": {"a": 6.615, "b": 9.347, "c": 9.342}, "sites": [["Ta", "2a", 0, 0, 0], ["Ta", "2b", 0.5, 0, 0], ["Ta", "2c", 0.5, 0, 0.5], ["Ta", "4e", 0.25, 0.25, 0], ["Ta", "4f", 0.25, 0.25, 0.5], ["Ta", "8n", 0, 0.252, 0.2488], ["Ta", "8o", 0.2482, 0, 0.251], ["Nb", "2d", 0, 0, 0.5]], "relaxed_in": "r²SCAN", "starting_structure": "a guess, made by putting other elements into another crystal's structure, and relaxing or resizing it with learned potentials"}, "ground_state": {"method": "r²SCAN", "program": "our DFT code", "energy_above_hull_meV_per_atom": 9, "magnetic_order": "none"}, "run_times": {"this_property": ["Our DFT code, r²SCAN single point with Bader charges (16 atoms, 800 k-points): 37 s on 16 vCPUs (AMD EPYC)."]}}